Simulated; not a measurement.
{"property": "structure and energy of a dislocation's core", "host": "GaSb", "host_structure": "zinc-blende", "dislocation": "Frank partial of vacancy type", "burgers_vector": "1/3⟨111⟩, 3.54 Å long", "line": "⟨110⟩", "fault_plane": "{111}", "form": "Ga core: a bonding that the learned potential proposed, split or spread over 8 Å; Sb core: a bonding that the learned potential proposed, split or spread over 11 Å", "series": "The Frank partial of vacancy type by host and by form, and the dislocations of GaSb.", "cell": "A periodic cell of 308 atoms, 8.7 Å long along the line, has two straight dislocations of opposite sign, joined by a ribbon of intrinsic stacking fault. Each lies 18 Å from the nearest other, and the cell was strained to cancel its mean stress, except along the line. The two cores are chemically unlike, and can carry opposite charges, which shifts each one's electrostatic potential.", "method": "Plane-wave PAW DFT, at 0 K, with no vibrations or spin–orbit coupling. Every run has a cutoff of 330 eV (the middle of its fade, and below the program's default for many elements), with the DFT code's larger frozen core for Sb, and Gaussian smearing of 0.01 eV. r²SCAN relaxed the structures, at its own lattice. The values in HSE06 and a dielectric-dependent r²SCAN hybrid (6.4% exact exchange, which is 1/ε∞ in r²SCAN) are single points on those. Each supercell's energy follows the DFT code's search for lower electronic states, magnetic ones included. Forces are under 0.005 eV/Å on a 1×1×2 k-mesh that is shifted by a quarter step. The final energies and bands are on Γ-centred meshes, of 1×1×6 in r²SCAN, and 1×1×4 in HSE06 and the dielectric-dependent r²SCAN hybrid.", "search": "Classical potentials, fitted to other crystals of this sort or to this one, relaxed 7346 starts from elasticity, some after heating. DFT relaxed 3 of their low or well-known forms. The learned potential PET-MAD then relaxed 480 random leaps from the lowest, and DFT relaxed 2 of its other forms. Only neutral, stoichiometric cells of this period were tried.", "definition": "Energies are for each Å of one dislocation, as the mean of the two. The excess is over the same atoms in the perfect crystal, and depends on this cell. The core's energy is that less the array's anisotropic elastic energy and the fault's, such that a lone dipole of width d along x has 2 E_core + 2 K ln(d/b) + γd. So it depends on the choice of b as the core's radius. The excess volume is the cell's over the crystal's for the same atoms, at the crystal's length along the line. Forms are compared by the core's energy, with r²SCAN's elastic and fault energies in every method.", "known_errors": "This kind of calculation missed its check against measurements. Only 4 of 11 HSE06 level depths were within a factor of 1.5 (median error 61%), and those of partials in CdTe, ZnSe and GaN, which charge each other in these cells, were 680–850% too deep. r²SCAN matched 9 of 11 imaged forms, no better than guessing, missing AlN's edge and GaN's mixed core. Two spacings in CdTe were 1% and 11% too wide. Energies and bond lengths are unchecked. For the lowest forms of 12 partials and Lomer dislocations, a cell with 1.8 times the atoms changed the core's energy by 0.005 eV/Å (2%) on average, and the array's HSE06 gap by 0.05 eV (5%). Split and metallic cores can change several times as much. In 19 random cases, twice as many leaps from another seed found a lower form twice, by up to 0.015 eV/Å (4%), and once missed the first search's, by 0.07 eV/Å (12%). In 58 tests of r²SCAN, PBEsol and RPBE on small cells, these settings gave forces within 0.5% of those at 600 eV with the default cores.", "doubts": ["Some of these results are doubtful; see the notes after them."], "excess_energy_eV_per_ang": {"r²SCAN": 0.697, "HSE06": 0.699, "dielectric-dependent r²SCAN hybrid": 0.718}, "agreement": "They span 0.021 eV/Å, or 3% of their mean size.", "in_r²SCAN": {"core_energy_eV_per_ang": 0.506, "elastic_energy_eV_per_ang": 0.16, "prefactor_K_eV_per_ang": 0.293, "fault_energy_mJ_per_m2": 41, "excess_volume_ang3_per_ang": 3.5, "crystal": {"lattice_ang": {"a": 6.134}, "stiffness_GPa": {"C11": 87, "C12": 37, "C44": 44}}}, "forms": {"energy_over_r²SCAN's_lowest_form_eV_per_ang": {"Ga core: a bonding that the learned potential proposed, split or spread over 8 Å; Sb core: a bonding that the learned potential proposed, split or spread over 11 Å": {"r²SCAN": 0.0, "HSE06": 0.0, "dielectric-dependent r²SCAN hybrid": 0.0}, "Ga core: 5/7 ring, with every atom fourfold; Sb core: another bonding, which relaxed from the start '5/7 ring, with every atom fourfold' (rings as seen along the line)": {"r²SCAN": 0.133, "HSE06": 0.155, "dielectric-dependent r²SCAN hybrid": 0.148}}, "agreement": "No method puts another form more than 0.005 eV/Å below r²SCAN's lowest.", "caution": "Some of these results are doubtful; see the notes after them.", "notes_on_the_results": {"caution": ["The forms' two cores ended from 24 to 27 Å apart along x. The elastic term makes up for that only roughly: one 60° core of Si differed by 0.06 eV/Å (18%) between 17 and 21 Å."]}}, "Kohn_Sham_levels": {"about": "In eV above the perfect crystal's valence edge, as the potential at the atoms farthest from the cores places it, and at the mesh's k-points. Each lowest_empty_level includes any fall that r²SCAN finds on a mesh with 3×3 points across the line, which catches valleys away from Γ. They include the shifts from the array's strain and its fault. Where has_gap is false, bands overlap or are partly filled. bands has up to four filled and four empty ones that reach into the gap (in a magnetic cell each is one spin's), each as its lowest and highest level, its filling, and at its end nearest mid-gap its shares within 2.3 bonds of the Ga core and the Sb core (where an even spread gives 0.11).", "r²SCAN": {"crystal's_gap": 0.42, "highest_filled_level": 0.04, "lowest_empty_level": 0.36, "has_gap": true}, "HSE06": {"crystal's_gap": 0.78, "highest_filled_level": 0.06, "lowest_empty_level": 0.66, "has_gap": true, "bands": [[-0.15, 0.06, 1.0, 0.07, 0.09], [0.66, 1.03, 0.0, 0.13, 0.24], [0.72, 1.09, 0.0, 0.13, 0.36]]}, "dielectric-dependent r²SCAN hybrid": {"crystal's_gap": 0.7, "highest_filled_level": 0.05, "lowest_empty_level": 0.59, "has_gap": true}}, "structure_in_r²SCAN": {"about": "z is along the line, and y normal to {111}. The atoms nearest to a core are given as element, x, y and z in Å from its middle, and Löwdin charge in e (less the cell's mean). Atoms count as bonded within 1.2 times the crystal's bond, and like ones that share no unlike neighbour within 1.22 times their covalent radii's sum and 1.4 bonds (1.5 if both lack a neighbour). A core is named after the element of most of its oddly bonded atoms.", "cell_ang": [[22.95, -22.99, -2.2], [21.91, 22.99, 2.18], [0.0, 0.0, 8.67]], "Ga core": {"period_ang": 8.67, "in_8.67_ang_of_line": {"rings_of_3_4_5_or_7_atoms": {"5": 5, "7": 5}, "atoms_without_their_four_usual_neighbours": {"Ga bonded to 1 Ga and 2 Sb": 2, "Ga bonded to 1 Ga and 3 Sb": 4}}, "shortest_and_longest_bonds_ang": {"Ga–Sb": [2.58, 2.8], "Ga–Ga": [2.47, 2.53]}, "least_and_greatest_bond_angle_deg": [89, 145], "least_and_greatest_Voronoi_volume_percent_over_the_crystal's": [-6.9, 18.4], "electron's_potential_energy_around_it_over_the_far_atoms'_eV": 0.05, "atoms": ["Ga -1.01 -0.16 1.28 -0.02", "Ga -1.04 -0.15 5.56 -0.02", "Ga -0.08 -2.14 0.15 -0.22", "Ga -0.09 -2.14 4.48 -0.23", "Sb -0.52 2.30 2.10 0.21", "Sb -0.55 2.30 6.36 0.21", "Sb 1.39 -2.68 6.66 0.22", "Sb 1.40 -2.69 2.33 0.21", "Sb -3.44 -0.62 6.54 0.20", "Sb -3.45 -0.61 2.20 0.20", "Ga 1.91 2.94 5.54 -0.20", "Ga 1.93 2.92 3.01 -0.20", "Ga -1.75 3.29 8.59 -0.20", "Ga -1.87 3.25 4.23 -0.22", "Ga 3.84 -1.35 6.55 -0.18", "Ga 3.85 -1.36 2.24 -0.18", "Sb 3.99 1.44 6.47 0.18", "Sb 4.03 1.43 2.19 0.18", "Sb -2.20 -3.81 4.37 0.20", "Sb -2.18 -3.83 0.05 0.20", "Ga -4.64 0.26 0.03 -0.23", "Ga -4.64 0.25 4.38 -0.23", "Ga -3.53 -3.19 2.20 -0.24", "Ga -3.52 -3.21 6.55 -0.24"]}, "Sb core": {"period_ang": 8.67, "in_8.67_ang_of_line": {"rings_of_3_4_5_or_7_atoms": {"5": 8, "7": 8}, "atoms_without_their_four_usual_neighbours": {"Sb bonded to 2 Ga and 2 Sb": 1, "Sb bonded to 3 Ga and 1 Sb": 6}}, "shortest_and_longest_bonds_ang": {"Ga–Sb": [2.6, 2.86], "Sb–Sb": [2.92, 3.25]}, "least_and_greatest_bond_angle_deg": [73, 149], "least_and_greatest_Voronoi_volume_percent_over_the_crystal's": [-5.6, 16.4], "electron's_potential_energy_around_it_over_the_far_atoms'_eV": -0.02, "atoms": ["Ga -0.40 0.29 8.45 -0.23", "Sb 0.80 0.75 6.15 0.10", "Sb 1.31 -1.15 3.56 0.08", "Ga -0.70 1.71 4.20 -0.18", "Sb 0.27 2.01 1.67 0.23", "Sb 1.47 -1.44 0.63 0.17", "Sb -3.00 0.01 4.31 0.17", "Sb -3.06 -0.24 8.64 0.20", "Ga 2.75 2.54 6.46 -0.25", "Ga 2.86 2.67 2.07 -0.23", "Ga 3.88 -0.74 4.14 -0.23", "Ga 1.38 -3.71 4.28 -0.22", "Ga 3.95 -0.74 8.65 -0.24", "Ga 1.38 -3.93 8.57 -0.24", "Ga -3.32 -2.83 4.39 -0.18", "Ga -4.31 0.84 6.50 -0.19", "Ga -4.32 0.86 2.15 -0.19", "Sb 4.07 1.87 4.27 0.22", "Sb -0.69 4.44 4.50 0.19", "Sb -1.13 -4.37 5.00 0.21", "Sb -0.53 4.48 0.31 0.19", "Ga -3.42 -2.95 8.56 -0.19", "Sb 4.12 1.86 8.60 0.23", "Sb -1.17 -4.40 7.92 0.20"]}}, "notes_on_the_results": {"doubts": ["A core is split or spread over 11 Å, so its parts lie nearer to the other dislocation than its middle does, and its energy depends on this cell more than a compact one's."]}, "run_times": ["r²SCAN relaxations of a clean dipole's atoms and cell, in the DFT code (308 atoms): 76 s on one H100.", "r²SCAN band edges of a clean dipole, in the DFT code, 2 runs (308 atoms): 118 to 170 s each on 16 vCPUs (AMD EPYC).", "r²SCAN band edges of a clean dipole, in the DFT code (308 atoms): 60 s on one H100.", "r²SCAN single point of a clean dipole, with a search for lower electronic states, in the DFT code (308 atoms): 41 s on one H200.", "HSE06 single point of a clean dipole, with a search for lower electronic states, in the DFT code (308 atoms): 65 s on one H200.", "dielectric-dependent r²SCAN hybrid single point of a clean dipole, with a search for lower electronic states, in the DFT code (308 atoms): 78 s on one H200.", "r²SCAN relaxations of the stacking fault alone, in the DFT code (12 atoms): 108 s on 8 vCPUs (AMD EPYC).", "a search for other forms of the cores, with the learned potential PET-MAD, 3 runs (308 to 312 atoms): 409 to 626 s each on 16 vCPUs (AMD EPYC, Intel Xeon).", "r²SCAN single point of the perfect supercell, with a search for lower electronic states, in the DFT code (336 atoms): 39 s on one H100.", "HSE06 single point of the perfect supercell, with a search for lower electronic states, in the DFT code (336 atoms): 49 s on one H200.", "dielectric-dependent r²SCAN hybrid single point of the perfect supercell, with a search for lower electronic states, in the DFT code (336 atoms): 63 s on one H200.", "r²SCAN relaxations of a clean dipole's atoms and cell, in the DFT code, 3 runs (308 to 312 atoms): 63 to 96 s each on one H200."]}